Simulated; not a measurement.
{"material": "P4₂/mnm MoO₂(001) on Fm-3m KI(100)", "family": "metals on semiconductors and insulators", "design": {"substrate": "KI", "film": "MoO2 P4_2/mnm", "fit": 1}, "method": "One abrupt interface between two stoichiometric slabs in vacuum, at 0 K, with the film strained to the substrate. Indices are on the axes of each space group's standard setting. Each crystal was relaxed beforehand in r²SCAN+rVV10 in VASP. The learned potential PET-MAD ranked its faces and endings, and with D3 chose the arrangement, and but for magnetic metals and some other magnets set the film's thinning and inner displacements and each slab's far face, which DFT holds as they are. r²SCAN+rVV10 in our DFT code (PAW, 480 eV, dipole correction) relaxed up to 6 Å on each side of the interface, and the same atoms of each slab alone, for up to three pairs of endings. The values are those of the pair with the highest work of separation less the cost of its two cuts, which is the potential's less what the bare slabs gain in DFT. Band edges are those of the unstrained bulk crystals in HSE06, plus any spin–orbit shift from r²SCAN in VASP, lined up by the atoms' potentials in each slab's middle, and followed to the interface along any field there.", "check_against_measurements": {"summary": "The barriers were compared with published measurements on 249 pairs, whatever face was measured and with a pair's two barriers related by its measured gap, and were 0.45 eV off for electrons and 0.53 for holes (root mean square), with the largest misses on wide gaps. Their differences between two substrates under one metal beat predicting none, though for electrons only narrowly without the gaps of over 5 eV, but those between two metals on one substrate didn't: they were 0.44 eV off against 0.38, though 70% of those measured at 0.2 eV or more had the right sign. The works were compared with those of 62 pairs, mostly from liquid drops on ceramics or glass and then raised by 28% (the median by which the solid metals' calculated surface energies exceed their liquids' measured surface tensions), and were 0.76 J/m² too high on average, most of all on nitrides, SiC and diamond, and their differences were worse than predicting none (1.04 against 0.54 J/m²). The dipole is unchecked. Where two metals' barriers were calculated to differ by 0.65 eV or more, the measured difference was typically a third of that, so a ranking of metals is the calculation's, and may not hold in real contacts. The 25 electron barriers that were calculated at 0.6 eV or less, with 1.5 eV or more for holes, were 0.5 eV too low on average. About a fifth of the library was added after this comparison: most of its magnets, ordered alloys and semimetals, every crystal of over 24 atoms, and those with Pr, Nd or a noble gas. Eleven electron barriers with those metals, seven of them Cr's, were then 0.77 eV off, or 0.43 without Cr on BN, which was 2.2 eV too low. Three more were stopped unfinished.", "properties": {"electron barrier": {"bar": "missed, with an error in a change of substrate of 0.63 eV, against a bar of 0.40 and 1.31 for predicting no change", "least_change_taken_as_resolved": "0.65 eV"}, "hole barrier": {"bar": "missed, with an error in a change of substrate of 0.80 eV, against a bar of 0.40 and 1.71 for predicting no change", "least_change_taken_as_resolved": "0.8 eV"}}, "failed": {"a barrier's change between two metals on one substrate": "an error of 0.44 eV, against a bar of 0.40 and 0.38 for predicting no change", "work of separation": "an error in a change of 1.04 J/m², against a bar of 0.45 and 0.54 for predicting no change"}}, "known_limit": "Against measurements of liquid metals on crystals with a gap, this method's works of separation did worse than predicting no change. They are those of ideal, clean faces, and can be many times the measured ones, above all on diamond, SiC and nitrides. Our DFT code often warns that a k-mesh, which is shifted off Γ, lacks the crystal's symmetry. For 107 bulk crystals with that warning, the HSE06 gaps were within 0.1 eV of VASP's. Its effect on the slabs is untested.", "warnings": ["MoO₂ is taken to have no magnetic order, and so has no spin here, whether or not r²SCAN would give it a moment.", "Nothing tests how far the two crystals would react in time, or whether this interface could be grown. Other faces, endings or oxygen contents can give very different values."], "substrate": {"formula": "KI", "space_group": "Fm-3m", "lattice_lengths_A": [7.013, 7.013, 7.013], "face": "(100)", "cells_in_the_ending": 1, "outer_planes_before_relaxing": "KI, KI at 3.5 Å", "on_the_relaxed_bare_face": "each element's outermost atom lies at a depth of 0.0 Å for I and 0.1 Å for K", "hse06_gap_eV": 4.71, "r2scan_rvv10_gap_without_spin_orbit_coupling_eV": 4.57, "spin_orbit_coupling_included": true, "bare_ionisation_energy_eV": 5.9, "bare_electron_affinity_eV": 1.19}, "film": {"formula": "MoO2", "space_group": "P4_2/mnm", "lattice_lengths_A": [4.912, 4.912, 2.706], "face": "(001)", "cells_in_the_ending": 1, "outer_planes_before_relaxing": "MoO₂, MoO₂ at 1.4 Å, MoO₂ at 2.7 Å", "on_the_relaxed_bare_face": "each element's outermost atom lies at a depth of 0.0 Å for O and 0.2 Å for Mo", "note": "The lattice lengths are the unstrained crystal's, and the bare levels the strained film's.", "bare_work_function_eV": 4.35}, "fit": "1 cell of MoO₂(001) on 1 of KI(100), with [010] along [011], in 24.6 Å² and 39 atoms; the film is strained by +0.9% and +0.9% in the plane and −0.4% along its normal", "values": {"electron_barrier_eV": 2.26, "hole_barrier_eV": 2.46, "work_of_separation_J_per_m2": 0.71, "shortest_distance_across_A": 2.79, "interface_dipole_eV": 0.91}, "standard_errors": {}, "definitions": {"electron_barrier_eV": "The substrate's conduction edge less the Fermi level.", "hole_barrier_eV": "The Fermi level less the substrate's valence edge.", "work_of_separation_J_per_m2": "The energy to part the interface into two relaxed slabs, with the film still strained.", "shortest_distance_across_A": "The shortest distance between an atom of the substrate and one of the film.", "interface_dipole_eV": "How far joining raises the film's levels against the substrate's, from where a common vacuum level puts them."}, "search": ["the learned potential PET-MAD, with D3's dispersion, relaxed 32 placings, and has a work of separation of 0.68 J/m² for this one", "KI ends, before relaxing and in one cell of its face, in KI, KI at 3.5 Å", "MoO₂ ends, before relaxing and in one cell of its face, in MoO₂, MoO₂ at 1.4 Å, MoO₂ at 2.7 Å"], "other_endings": [], "bonding": "shortest distance across 2.79 Å (O–K, the film's atom first); contacts within 1.17 times their covalent radii and 0.7 Å of both atoms' shortest: O–K 8.1 per nm² at 2.79 Å, Mo–I 4.1 per nm² at 2.99 Å", "structure": {"cell_A": [[4.959, 0.0, 0.0], [0.0, 4.959, 0.0], [0.0, 0.0, 44.8]], "symbols": "K I K I K I K I K I K I Mo O O Mo O O Mo O O Mo O O Mo O O Mo O O Mo O O Mo O O Mo O O", "substrate_atoms": 12, "positions_from_the_learned_potential_A": [[2.48, 2.48, 6.94], [0.0, 0.0, 6.91], [0.01, 0.01, 10.41], [2.48, 2.48, 10.43], [2.48, 2.48, 13.93], [4.96, 0.0, 13.93], [0.0, 0.0, 17.43], [2.48, 2.48, 17.43], [2.47, 2.45, 20.84], [4.95, 4.94, 21.05], [4.95, 0.0, 24.78], [2.51, 2.52, 24.23], [2.31, 2.33, 37.65], [1.0, 3.64, 37.89], [3.62, 1.02, 37.89], [4.79, 4.81, 36.55], [3.41, 3.43, 36.51], [1.21, 1.23, 36.52], [2.31, 2.33, 35.22], [0.92, 3.72, 35.23], [3.69, 0.94, 35.23], [4.79, 4.81, 34.01], [3.38, 3.4, 33.83], [1.23, 1.25, 33.83], [2.31, 2.33, 32.44], [0.91, 3.73, 32.44], [3.7, 0.93, 32.44], [4.79, 4.81, 30.96], [3.39, 3.41, 31.09], [1.23, 1.25, 31.09], [2.31, 2.33, 29.72], [0.93, 3.72, 29.72], [3.69, 0.95, 29.72], [4.79, 4.81, 28.43], [3.41, 3.42, 28.4], [1.21, 1.24, 28.39], [2.31, 2.33, 27.25], [0.96, 3.67, 27.08], [3.65, 0.98, 27.08]], "relaxed_positions_A": [[2.48, 2.48, 6.94], [0.0, 0.0, 6.91], [0.01, 0.01, 10.41], [2.48, 2.48, 10.43], [2.48, 2.48, 13.93], [4.96, 0.0, 13.93], [0.0, 0.0, 17.43], [2.48, 2.48, 17.43], [2.46, 2.46, 20.85], [4.94, 4.94, 21.02], [4.87, -0.07, 24.82], [2.41, 2.43, 24.25], [2.32, 2.34, 37.65], [1.02, 3.66, 37.89], [3.63, 1.03, 37.89], [4.81, 4.82, 36.54], [3.43, 3.44, 36.51], [1.22, 1.24, 36.51], [2.32, 2.34, 35.22], [0.93, 3.73, 35.23], [3.71, 0.95, 35.23], [4.8, 4.82, 34.0], [3.4, 3.41, 33.83], [1.25, 1.27, 33.83], [2.32, 2.34, 32.43], [0.93, 3.74, 32.43], [3.72, 0.95, 32.43], [4.8, 4.82, 30.98], [3.41, 3.43, 31.09], [1.23, 1.26, 31.09], [2.32, 2.34, 29.76], [0.94, 3.73, 29.74], [3.71, 0.96, 29.74], [4.8, 4.82, 28.44], [3.41, 3.43, 28.41], [1.23, 1.26, 28.41], [2.32, 2.34, 27.23], [0.97, 3.69, 27.1], [3.66, 0.99, 27.1]], "largest_force_eV_per_A": 0.054}, "run_times": ["structure search with the learned potential PET-MAD and D3 (39 atoms): 147 s on 16 vCPUs (AMD EPYC).", "r²SCAN+rVV10 potentials and edges of a bulk crystal in our DFT code (2 atoms): 4 s on 16 vCPUs (AMD EPYC).", "HSE06 band edges of a bulk crystal in our DFT code (2 atoms): 7 s on 16 vCPUs (AMD EPYC).", "r²SCAN+rVV10 relaxation of a slab in our DFT code, 3 runs (12 to 39 atoms): 20 to 138 s each on 16 vCPUs (Intel Xeon).", "r²SCAN+rVV10 single point of a slab in our DFT code, 3 runs (12 to 39 atoms): 18 to 133 s each on 16 vCPUs (Intel Xeon)."]}